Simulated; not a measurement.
{"formula": "Pt2IrTe6", "space_group": "P-31m", "property": "Bader charges", "method": {"name": "r²SCAN+rVV10, with Bader's analysis of the density", "program": "our DFT code", "known_error": "In our tests on over 100 crystals, our DFT code's and VASP's mean charges of an element differed by 0.01 e in the median, and by about 0.3 e at most, in perchlorates, where our DFT code's match a calculation with all the electrons."}, "notes": ["A Bader charge is not an oxidation state: in a salt it's usually smaller, and in an alloy it also counts how the atoms share the space.", "Our own script averages the atoms' charges, and gives any maximum of the density on a bond between two like atoms of a non-metal or metalloid to those atoms.", "Electrons between the atoms, as in an electride, count as an atom's unless the density has a maximum there.", "The values leave out spin–orbit coupling."], "values": {"mean_charges_e": {"Pt": -0.46, "Ir": -0.39, "Te": 0.22}, "mean_basin_volumes_Å3": {"Pt": 21.1, "Ir": 20.3, "Te": 26.6}}, "structure": {"cell": {"a": 6.959, "c": 5.299}, "sites": [["Pt", "2c", "1/3", "2/3", 0], ["Ir", "1a", 0, 0, 0], ["Te", "6k", 0.3285, 0, 0.2544]], "relaxed_in": "r²SCAN+rVV10", "starting_structure": "a guess, made by putting other elements into another crystal's structure, and relaxing or resizing it with learned potentials"}, "ground_state": {"method": "r²SCAN+rVV10", "program": "our DFT code", "energy_above_hull_meV_per_atom": 0, "magnetic_order": "none"}, "run_times": {"this_property": ["Our DFT code, r²SCAN+rVV10 single point with Bader charges (9 atoms, 490 k-points): 12 s on 16 vCPUs (AMD EPYC)."]}}